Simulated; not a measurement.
{"formula": "BTe", "space_group": "R-3m", "property": "phonon spectrum", "method": {"name": "harmonic phonons by finite displacements in r²SCAN+rVV10", "program": "The DFT code for the forces and phonopy 4.13 for the interpolation, with our own scripts for the force constants and sums", "known_error": "In our tests of r²SCAN on insulators without moments, the highest optical frequency at Γ, without any longitudinal shift, was typically 1.3% from the measured one (91 crystals) and the entropy at 298 K 1.2% (62), with nine in ten within about 6 and 4%, but one soft polar mode was 30% too low."}, "notes": ["The force constants are from frozen waves at 8 distinct wavevectors, on a superlattice that is at least 14 Å across.", "The LO–TO splitting is from Born charges and ε∞ found by perturbation theory with r²SCAN.", "The sums over the modes are given whether or not the crystal survives to each temperature, and leave out anharmonicity and thermal expansion.", "An instability between the calculated wavevectors could be missed, as could a weak one to a uniform strain.", "The Debye temperature is that of a Debye spectrum with the same mean frequency, and can lie far from the usual one, which rests on the sound waves.", "The dispersion's lines are in the reciprocal axes of the conventional cell, and run from Γ up to the wave that doubles the primitive cell. A point with * is interpolated, which is least sure for the lowest branches, and can make a real mode imaginary. At ζ = 0 the longitudinal modes have their shift for that direction.", "Wavevectors q are in the reciprocal axes of the conventional cell.", "The values leave out spin–orbit coupling.", "The remaining notes are on the crystal's structure and ground state.", "The gap in r²SCAN+rVV10 is typically 20 to 30% too narrow, by our tests.", "With spin–orbit coupling a gap in r²SCAN+rVV10 is usually too narrow, so it needn't be nearer the real one than the gap without."], "structure": {"cell": {"a": 3.572, "c": 22.511}, "sites": [["B", "6c", 0, 0, 0.0372], ["Te", "6c", 0, 0, 0.2507]], "relaxed_in": "r²SCAN+rVV10", "starting_structure": "a guess, made by putting other elements into a known structure and scaling its cell"}, "values": {"has_imaginary_modes": false, "highest_frequency_cm-1": 1000, "optical_frequencies_at_gamma_cm-1": [96, 96, 151, 487, 487, 521, 528, 528, 1000], "frequencies_at_zone_boundary_cm-1": {"q = (0, 0, 3/2)": [22, 22, 35, 94, 94, 147, 487, 487, 521, 528, 528, 999], "q = (0, 1/2, 1)": [92, 101, 128, 144, 153, 186, 420, 461, 519, 535, 595, 963], "q = (1/2, 0, 1/2)": [92, 99, 130, 146, 155, 185, 423, 461, 519, 533, 600, 961]}, "dispersion_cm-1": {"(ζ, 0, 0)": {"ζ = 0": [0, 0, 0, 96, 96, 151, 487, 491, 521, 527, 527, 1000], "ζ = 3/8*": [92, 96, 127, 128, 165, 174, 424, 460, 515, 528, 588, 965], "ζ = 3/4": [66, 81, 117, 118, 146, 159, 446, 465, 512, 514, 572, 977], "ζ = 9/8*": [34, 48, 75, 103, 122, 144, 478, 488, 503, 523, 540, 992], "ζ = 3/2": [92, 101, 128, 144, 153, 186, 420, 461, 519, 535, 595, 963]}, "(ζ, ζ, 0)": {"ζ = 0": [0, 0, 0, 96, 96, 151, 487, 491, 521, 527, 527, 1000], "ζ = 1/6*": [73, 108, 113, 138, 151, 154, 435, 477, 499, 521, 561, 971], "ζ = 1/4": [104, 113, 147, 149, 151, 175, 419, 471, 493, 532, 560, 958], "ζ = 1/3*": [121, 122, 127, 158, 172, 174, 411, 477, 477, 541, 542, 954], "ζ = 1/2": [92, 101, 128, 144, 153, 186, 420, 461, 519, 535, 595, 963]}, "(0, 0, ζ)": {"ζ = 0": [0, 0, 0, 96, 96, 151, 487, 487, 521, 527, 527, 1000], "ζ = 3/8*": [8, 8, 13, 96, 96, 150, 487, 487, 521, 528, 528, 1000], "ζ = 3/4*": [15, 15, 24, 95, 95, 149, 487, 487, 521, 528, 528, 999], "ζ = 9/8*": [20, 20, 32, 94, 94, 148, 487, 487, 521, 528, 528, 999], "ζ = 3/2": [22, 22, 35, 94, 94, 147, 487, 487, 521, 528, 528, 999]}}, "density_of_states": {"bin_width_cm-1": 50, "percent_of_modes": [2, 10, 25, 13, 0, 0, 0, 0, 7, 12, 16, 7, 0, 0, 0, 0, 0, 0, 0, 8]}, "mean_frequency_cm-1": 352, "mean_frequency_by_element_cm-1": {"B": 566, "Te": 137}, "debye_temperature_of_the_mean_frequency_K": 675, "widest_gap_cm-1": 354, "branch_groups": [{"branches": 6, "range_cm-1": [0, 186], "kinetic_energy_percent": {"Te": 97}}, {"branches": 5, "range_cm-1": [411, 600], "kinetic_energy_percent": {"B": 96}}, {"branches": 1, "range_cm-1": [954, 1000], "kinetic_energy_percent": {"B": 100}}], "zero_point_energy_meV_per_atom": 65.4, "vibrational_free_energy_meV_per_atom": {"50 K": 65, "100 K": 62, "200 K": 50, "298 K": 30, "600 K": -68, "1000 K": -254}, "vibrational_entropy_J_per_K_mol_atoms": {"50 K": 2.4, "100 K": 7.6, "200 K": 16.3, "298 K": 23.3, "600 K": 38.1, "1000 K": 50.2}, "isochoric_heat_capacity_J_per_K_mol_atoms": {"50 K": 5.0, "100 K": 10.0, "200 K": 15.6, "298 K": 19.0, "600 K": 22.9, "1000 K": 24.2}, "isochoric_specific_heat_at_298_K_J_per_g_K": 0.275, "mean_on_site_force_constant_N_per_m": {"B": 229, "Te": 180}, "rms_displacement_along_one_axis_at_298_K_Å": {"B": 0.089, "Te": 0.081}, "rms_displacement_along_one_axis_at_0_K_Å": {"B": 0.058, "Te": 0.034}, "rms_displacement_by_axis_at_298_K_Å": {"B": {"c": 0.101, "perpendicular to c": 0.081}, "Te": {"c": 0.096, "perpendicular to c": 0.072}}}, "ground_state": {"method": "r²SCAN+rVV10", "program": "dft", "energy_above_hull_meV_per_atom": 130, "magnetic_order": "none"}, "notes_on_the_results": {"notes": ["The optical frequencies at Γ are without the shift of the longitudinal modes, which takes none above the highest.", "The zone's boundary is listed only where a wave doubles the cell. The softest mode there has 92% of its kinetic energy on Te, and moves the atoms mostly perpendicular to c."]}, "run_times": {"this_property": ["r²SCAN+rVV10 single point, 5 runs (4 atoms, 512 k-points): 8 to 22 s each on 4 vCPUs (AMD EPYC), summing to 89 s.", "r²SCAN+rVV10 single point, 24 runs: from 9 s (8 atoms, 256 k-points) to 23 s (16 atoms, 128 k-points) on 16 vCPUs (AMD EPYC), summing to 6.1 min.", "r²SCAN DFPT permittivity and Born charges with their ground state (4 atoms, 242 k-points, 800-point k-mesh for the density and further k-points of its own for the field's response): 57 s on 4 vCPUs (AMD EPYC).", "phonopy, phonon spectrum and thermal properties from given force constants (4 atoms): 2 s on 4 vCPUs (AMD EPYC).", "phonopy, phonon density of states from given force constants (4 atoms): 1 s on 4 vCPUs (AMD EPYC).", "phonopy, phonon dispersion from given force constants (4 atoms): 1 s on 4 vCPUs (AMD EPYC).", "Together these used 1.8 vCPU-hours."]}}